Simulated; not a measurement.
{"title": "Ordered monolayers of R–NH₂ (R = dodecyl) on bare monoclinic HfO₂(001)", "method": "Plane-wave PAW DFT in VASP 6.6.1, at 0 K with no vibrations. rev-vdW-DF2 relaxed the structures, and r²SCAN+rVV10, optB88-vdW and BEEF-vdW are single points on those. The three vdW-DFs use VASP's recommended PAW datasets at 500 eV, and r²SCAN+rVV10 harder ones at 600 eV. The single points have real-space projectors, a dipole correction and on a metal a finer mesh of k-points than the relaxations. Smearing is Gaussian, of 0.15 eV on a metal and otherwise 0.03, and energies are extrapolated to none. At each density, rigid molecules with extended chains were packed from random starts, the learned potential PET-MAD-S with D3 relaxed and varied the best of those, and DFT relaxed the lowest few. The free molecule is the lowest of up to four conformers, with its chain extended. A second search on the potential began from the lowest arrangements of the heads and their protons that it had found with ethyl tails.", "known_errors": "This kind of calculation missed our marks against measured monolayers, each of which was compared at its measured density, or else at the one with the lowest energy per molecule. For 33 layers the change of work function was off by 0.5 to 0.6 eV (69 to 87%, by the functional), mostly too negative, which is about as poor as guessing one value. Only 8 of those were measured from a clean face, and there rev-vdW-DF2 was off by 0.4 eV (56%). The tilts of 22 were off by 23° (109%), mostly too large. The thicknesses of 13 were off by 18%, and the densities of 18 by 19%, both mostly too small. The energies are unchecked. A second, harder search of 55 random layers found a packing over 0.1 eV lower for 3 of them, by up to 0.3 eV (16%). It moved their changes of work function, which depend strongly on the packing, by about 0.14 eV (12%) on average, and by up to 1.6 eV. Finer k-points moved 16 layers' energies by at most 0.02 eV (0.3% on average). The layer is a perfect crystal with at most three molecules in its cell, on a flat face. So small a cell can space the heads unevenly, which overstates a layer's crowding. A real layer has disordered chains, domains and pinholes, and may rebuild the face, as thiolates do on Cu, Ag and Au by binding adatoms. The search started from the stated form of the head, with acidic protons free to move, so another form may be lower. No barrier to forming the layer, or to its falling apart, was calculated. The energies leave out the entropy that a gas loses on binding, and any solvent, so they don't by themselves say which density forms. ", "face": {"name": "bare monoclinic HfO₂(001)", "made": "The slab was cut from the bulk crystal, with 4 trilayers, of which the lowest is held. Its back is bare and relaxed. It keeps the lattice constants of r²SCAN+rVV10, and was relaxed again in each layer's own cell.", "reference": "In some cells the clean face takes another form, which in rev-vdW-DF2 lowers its energy by 0.26 eV per nm², and changes its work function by +0.32 eV. The energies and changes of work function all count from that form, whose gain per area and vacuum level are from runs in one such cell."}, "molecule": {"formula": "C₁₂H₂₇N", "smiles": "NCCCCCCCCCCCC", "R": "dodecyl"}, "equation": "R–NH₂ → RNH₂*", "notation": "* marks what is on the face, and a negative energy is downhill from the clean face and the gas. A tilt is from the face's normal, and the thickness runs from the clean face's highest atom to each molecule's highest, both other than H, and is averaged over the cell's molecules. The change of work function is that of the vacuum level over the face, against that under the slab. It leaves out band bending.", "layers": [{"molecules_per_nm²": 3.79, "area_per_molecule_Å²": 26.4, "molecules_in_the_cell": 1, "k_points": "3×3", "energy_of_the_equation_per_molecule_eV": {"rev-vdW-DF2": -2.43, "r²SCAN+rVV10": -2.58, "optB88-vdW": -2.95, "BEEF-vdW": -1.91}, "energy_per_area_in_rev-vdW-DF2_eV_per_nm²": -9.2, "change_of_work_function_eV": {"rev-vdW-DF2": -2.8, "r²SCAN+rVV10": -2.85, "optB88-vdW": -2.81, "BEEF-vdW": -2.81}, "tilt_of_each_tail_degrees": [49], "thickness_Å": 11.1, "gauche_bonds_within_the_cell's_tails": 0, "each_molecule's_bonds_to_the_face_Å": ["N–Hf 2.35"], "packings_relaxed_with_the_potential": 231, "DFT's_other_packings_above_it_eV_per_molecule": [0.05, 0.09]}, {"molecules_per_nm²": 2.53, "area_per_molecule_Å²": 39.6, "molecules_in_the_cell": 2, "k_points": "2×3", "energy_of_the_equation_per_molecule_eV": {"rev-vdW-DF2": -2.48, "r²SCAN+rVV10": -2.61, "optB88-vdW": -2.96, "BEEF-vdW": -2.01}, "energy_per_area_in_rev-vdW-DF2_eV_per_nm²": -6.3, "change_of_work_function_eV": {"rev-vdW-DF2": -1.93, "r²SCAN+rVV10": -1.97, "optB88-vdW": -1.94, "BEEF-vdW": -1.94}, "tilt_of_each_tail_degrees": [66, 64], "thickness_Å": 8.2, "gauche_bonds_within_the_cell's_tails": 0, "each_molecule's_bonds_to_the_face_Å": ["N–Hf 2.36", "N–Hf 2.30"], "packings_relaxed_with_the_potential": 240, "DFT's_other_packings_above_it_eV_per_molecule": [0.04, 0.07, 0.19, 0.26], "notes_on_the_results": {"doubts": ["One of the face's O has moved by 1.7 Å under the layer, and the values include that change of the face."]}}], "between_the_densities": {"molecules_per_nm²_with_the_lowest_energy_per_molecule": {"rev-vdW-DF2": 2.53, "r²SCAN+rVV10": 2.53, "optB88-vdW": 2.53, "BEEF-vdW": 2.53}, "one_density_is_within_0.05_eV_of_the_lowest_in_every_method": true, "energy_of_each_added_molecule_eV": {"from 2.53 to 3.79 per nm²": {"rev-vdW-DF2": -2.3, "r²SCAN+rVV10": -2.5, "optB88-vdW": -2.9, "BEEF-vdW": -1.7}}, "note": "An added molecule's energy is a small difference between two layers, which magnifies their errors several times."}, "structure_of_one_layer": {"molecules_per_nm²": 3.79, "cell_Å": [[5.089, 0.0, 0.0], [0.0, 5.184, 0.0], [0.0, 0.0, 48.0]], "atoms_Å": ["O 4.04 3.69 1.00 held", "O 1.29 1.03 1.26 held", "Hf 2.81 4.95 1.89 held", "Hf 0.11 2.40 2.10 held", "O 1.55 3.67 2.67 held", "O 3.63 1.30 3.00 held", "O 3.93 3.97 3.58", "O 0.86 1.62 4.01", "Hf 2.47 2.82 4.47", "Hf 4.74 0.23 4.83", "O 1.26 4.22 5.26", "O 3.17 1.31 5.75", "O 3.60 3.84 6.18", "O 0.42 0.96 6.69", "Hf 2.06 4.96 7.10", "Hf 4.30 2.36 7.49", "O 0.87 3.53 7.85", "O 2.79 1.25 8.39", "O 3.21 3.92 8.88", "O 0.06 1.59 9.35", "Hf 1.60 2.80 9.74", "Hf 3.93 0.23 10.12", "O 0.56 4.28 10.57", "O 2.76 1.70 10.99", "N 3.30 -0.84 12.11", "C 4.27 -0.80 13.23", "C 4.78 0.59 13.57", "C 5.75 0.53 14.76", "C 6.30 1.88 15.21", "C 7.26 1.74 16.39", "C 7.78 3.07 16.94", "C 8.76 2.90 18.10", "C 9.30 4.23 18.64", "C 10.27 4.06 19.81", "C 10.83 5.38 20.33", "C 11.79 5.22 21.51", "C 12.34 6.55 22.02", "H 2.41 -0.41 12.37", "H 3.12 -1.85 11.90", "H 3.82 -1.26 14.14", "H 5.12 -1.44 12.93", "H 5.29 1.03 12.70", "H 3.93 1.26 13.81", "H 5.24 0.04 15.61", "H 6.59 -0.14 14.50", "H 6.82 2.37 14.36", "H 5.47 2.55 15.49", "H 8.12 1.11 16.10", "H 6.75 1.19 17.21", "H 6.92 3.70 17.26", "H 8.27 3.64 16.12", "H 8.26 2.35 18.92", "H 9.60 2.26 17.78", "H 8.46 4.88 18.94", "H 9.82 4.77 17.82", "H 9.75 3.53 20.63", "H 11.10 3.40 19.50", "H 10.00 6.04 20.63", "H 11.35 5.91 19.50", "H 11.27 4.69 22.33", "H 12.63 4.56 21.21", "H 11.53 7.21 22.35", "H 13.03 6.41 22.86", "H 12.89 7.08 21.22"]}, "run_times": ["rev-vdW-DF2 relaxation of a molecule in VASP, with the learned potential PET-MAD-S choosing the steps, 2 runs (40 atoms): 335 to 375 s each on 32 vCPUs (AMD EPYC).", "single points of a molecule in VASP, in rev-vdW-DF2, optB88-vdW, BEEF-vdW (40 atoms): 439 s on 32 vCPUs (AMD EPYC).", "single points of a molecule in VASP, in r²SCAN+rVV10 (40 atoms): 391 s on 32 vCPUs (AMD EPYC).", "search over packings with the learned potential PET-MAD-S and D3, 6 runs (34 to 64 atoms): 159 to 425 s each on 16 vCPUs (AMD EPYC, Intel Xeon).", "rev-vdW-DF2 relaxation in VASP, with the learned potential PET-MAD-S choosing the steps, 10 runs (64 to 152 atoms): 248 to 2,915 s each on 32 vCPUs (AMD EPYC, Intel Xeon).", "rev-vdW-DF2 relaxation in VASP, with the learned potential PET-MAD-S choosing the steps, 2 runs (24 atoms): 178 to 305 s each on 16 vCPUs (AMD EPYC).", "single points in VASP, in rev-vdW-DF2, optB88-vdW, BEEF-vdW, 3 runs (64 to 152 atoms): 246 to 2,075 s each on 32 vCPUs (AMD EPYC, Intel Xeon).", "single points in VASP, in r²SCAN+rVV10, 4 runs (24 to 152 atoms): 299 to 3,103 s each on 32 vCPUs (AMD EPYC).", "single points in VASP, in rev-vdW-DF2, with spin, 2 runs (64 to 152 atoms): 303 to 1,684 s each on 32 vCPUs (AMD EPYC).", "single points in VASP, in rev-vdW-DF2, optB88-vdW, BEEF-vdW (24 atoms): 341 s on 16 vCPUs (AMD EPYC).", "search over packings with the learned potential PET-MAD-S and D3, 7 runs (92 to 152 atoms): 427 to 907 s each on 32 vCPUs (AMD EPYC, Intel Xeon)."]}